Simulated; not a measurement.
{"series": "The cleavage of LiNbO3-type crystals on (0 1 -1 2), with H between sites, 2 in 1 cell", "what_changes": "the crystal", "about": "These values are gathered from the members' own records, and the series may have further members that aren't given here. A pair of members is compared in the methods that have both. The methods disagree on it if two put it in opposite orders, each by more than any stated margin, and it's otherwise too close to tell if one is within that margin. Signs are counted likewise. A percentage is null where the mean size is within the margin. Agreement between methods doesn't show that they're right.", "quantities": [{"quantity": "the change in the relaxed work of separation, in eV for each guest", "methods_and_checks": ["The work of separation is the energy to part the crystal at a cut, per unit area, and so is the sum of the two new faces' energies. The rigid one moves the two sides apart with no atom relaxed, and the traction is its slope with the opening. The relaxed work's change for each guest is the guest's energy on the new face less that in the crystal, which is the segregation energy in Rice and Wang's theory of embrittlement. A negative one weakens the crystal. The number of guests is fixed, as in a fast fracture, and every cell is neutral. r²SCAN relaxed a member in VASP 6.6.1 (a patched build), and any other functional is a single point on its structures, strained to its own lattice but for HSE06 and r²SCAN+rVV10. Values of this sort haven't been checked against measurements."], "members": [{"member": "LiNbO3", "note": "The clean slab's relaxation reaches its held middle, whose bonds changed by up to 2.8% and whose forces reach 1.6 eV/Å. So a thicker slab may give a lower work. The cut's two faces differ, and charge or a field can pass between them through so thin a slab. The work may then depend on its thickness.", "r2SCAN": -0.84, "PBEsol": -0.73, "r2SCAN+rVV10": -0.83, "HSE06": -0.84}, {"member": "LiTaO3", "note": "The clean slab's relaxation reaches its held middle, whose bonds changed by up to 5.3% and whose forces reach 3.3 eV/Å. So a thicker slab may give a lower work. The cut's two faces differ, and charge or a field can pass between them through so thin a slab. The work may then depend on its thickness.", "r2SCAN": -0.88, "PBEsol": -0.76, "r2SCAN+rVV10": -0.86, "HSE06": -0.88}], "agreement": {"margin": 0.03, "all methods": {"on_each_member's_sign": {"agree": 2, "disagree": 0}, "on_each_pair's_order": {"agree": 0, "disagree": 0, "too_close_to_tell": 1}}, "PBEsol against r2SCAN": {"on_each_member's_sign": {"agree": 2, "disagree": 0}, "on_each_pair's_order": {"agree": 0, "disagree": 0, "too_close_to_tell": 1}, "mean_difference": 0.115, "mean_absolute_difference_as_percent_of_the_mean_size": 13.4, "mean_absolute_difference_in_changes_between_members_as_percent_of_their_mean_size": 25.0}, "r2SCAN+rVV10 against r2SCAN": {"on_each_member's_sign": {"agree": 2, "disagree": 0}, "on_each_pair's_order": {"agree": 0, "disagree": 0, "too_close_to_tell": 1}, "mean_difference": 0.015, "mean_absolute_difference_as_percent_of_the_mean_size": 1.7, "mean_absolute_difference_in_changes_between_members_as_percent_of_their_mean_size": 25.0}, "HSE06 against r2SCAN": {"on_each_member's_sign": {"agree": 2, "disagree": 0}, "on_each_pair's_order": {"agree": 1, "disagree": 0}, "mean_difference": 0.0, "mean_absolute_difference_as_percent_of_the_mean_size": 0.0, "mean_absolute_difference_in_changes_between_members_as_percent_of_their_mean_size": 0.0}}}, {"quantity": "the change in the peak of the rigid traction, in per cent", "methods_and_checks": ["The work of separation is the energy to part the crystal at a cut, per unit area, and so is the sum of the two new faces' energies. The rigid one moves the two sides apart with no atom relaxed, and the traction is its slope with the opening. The relaxed work's change for each guest is the guest's energy on the new face less that in the crystal, which is the segregation energy in Rice and Wang's theory of embrittlement. A negative one weakens the crystal. The number of guests is fixed, as in a fast fracture, and every cell is neutral. r²SCAN relaxed a member in VASP 6.6.1 (a patched build), and any other functional is a single point on its structures, strained to its own lattice but for HSE06 and r²SCAN+rVV10. Values of this sort haven't been checked against measurements."], "members": [{"member": "LiNbO3", "note": "The clean slab's relaxation reaches its held middle, whose bonds changed by up to 2.8% and whose forces reach 1.6 eV/Å. So a thicker slab may give a lower work. The cut's two faces differ, and charge or a field can pass between them through so thin a slab. The work may then depend on its thickness.", "r2SCAN": -16.8, "PBEsol": -16.8, "r2SCAN+rVV10": -15.6}, {"member": "LiTaO3", "note": "The clean slab's relaxation reaches its held middle, whose bonds changed by up to 5.3% and whose forces reach 3.3 eV/Å. So a thicker slab may give a lower work. The cut's two faces differ, and charge or a field can pass between them through so thin a slab. The work may then depend on its thickness.", "r2SCAN": -13.7, "PBEsol": -12.8, "r2SCAN+rVV10": -12.9}], "agreement": {"margin": 1.0, "all methods": {"on_each_member's_sign": {"agree": 2, "disagree": 0}, "on_each_pair's_order": {"agree": 1, "disagree": 0}}, "PBEsol against r2SCAN": {"on_each_member's_sign": {"agree": 2, "disagree": 0}, "on_each_pair's_order": {"agree": 1, "disagree": 0}, "mean_difference": 0.45, "mean_absolute_difference_as_percent_of_the_mean_size": 3.0, "mean_absolute_difference_in_changes_between_members_as_percent_of_their_mean_size": 29.0}, "r2SCAN+rVV10 against r2SCAN": {"on_each_member's_sign": {"agree": 2, "disagree": 0}, "on_each_pair's_order": {"agree": 1, "disagree": 0}, "mean_difference": 1.0, "mean_absolute_difference_as_percent_of_the_mean_size": 6.6, "mean_absolute_difference_in_changes_between_members_as_percent_of_their_mean_size": 12.9}}}]}